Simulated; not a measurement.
{"subject": "Segregation of O to the Σ17 (530)[001] symmetric tilt boundary of Mo (bcc)", "series": ["Guests at the Σ17 (530)[001] symmetric tilt boundary of Mo (bcc), in which the guest changes", "O at the grain boundaries of Mo (bcc), in which the boundary changes", "O at the Σ17 (530)[001] symmetric tilt boundary of bcc metals, in which the host changes"], "method": "Plane-wave PAW r²SCAN, at a cutoff of 540 eV, with no spin–orbit coupling, zero-point energy or entropy. The periodic cell has 144 sites and one guest for every 0.87 nm² of the boundary, 9.5 Å from its images. Its size is fixed, and its second boundary, whose atoms are held, is 13.2 Å away. The learned potential PET-MAD proposed forms at the boundary from 148 starts. r²SCAN relaxed 29 of those forms, mostly the likeliest to be lowest. The perfect crystal, in a cell of 128 sites, was searched likewise. The starts had the guest both on sites and in holes, and an atom that it replaces goes to the perfect crystal. A guest beside a vacancy wasn't tried, and a large one may lie lower there. Relaxations ran to 0.015 eV/Å, looser than the program's default, on 4 k-points with a Gaussian smearing of 0.25 eV. Each energy is a single point on 25 k-points, at a smearing of 0.15 eV, with a search for lower electronic states, extrapolated to no smearing. In those the program solves a few k-points and interpolates to the rest, which isn't its default, and the search's trials take a coarser mesh. The other cells' meshes are about as dense. The other methods are such single points on r²SCAN's lowest structures, scaled to their own volume of Mo: PBEsol (510 eV, lengths × 0.9932) and RPBE (510 eV, lengths × 1.008). Neighbours are an element's atoms up to 1.25 times as far as its nearest. A segregation energy is a form's energy less that of the guest's lowest form in the perfect crystal, so a negative one means that the boundary binds it. Whether the guest would dissolve or precipitate isn't tested.", "known_errors": "In our tests on 14 cases in metals, twice the area moved the lowest segregation energy by 0.04 eV on average (6% of the mean size, and at most 0.20 eV), and the change in the work of separation by 0.05 eV on average (5% of the mean size, and at most 0.39 eV). Harder searches on other potentials found a form over 0.05 eV lower, in the bulk or at the boundary, in none of 40 random cases, and on the faces in 1 of 40.", "lab_check": "This sort missed its lab check, of segregation energies in metals. Differences between guests' enthalpies in one metal were off by 0.43 eV, or 139% of their measured size. The median of three of our higher-energy boundaries stood for a polycrystal. Ours is the lowest site's energy at 0 K, while a measurement is made hot, and averages over many sites.", "clean_boundary": {"method": "r²SCAN", "crystal": "bcc", "sigma": 17, "disorientation_deg": 28.07, "energy_J_m2": 2.053, "excess_volume_A": 0.22, "work_of_separation_J_m2": 4.55, "roomiest_hole_radius_A": 2.0, "roomiest_hole_radius_in_the_bulk_A": 1.76, "repeat_in_coincidence_cells": 1, "found_by": "A search of 2,924 trials on interatomic potentials, ranked by the learned PET-MAD, varied the grains' slide, the boundary's number of atoms and its repeat, at the crystal's composition. r²SCAN relaxed the lowest candidates, and this is the lowest of those that ended soundly, or the simplest that ties with it."}, "in_the_perfect_crystal": [{"form": "interstitial", "r²SCAN": {"nearest_site_of_the_clean_cell_A": 1.74, "guest_to_neighbours_A": {"Mo": [1.95, 1.96, 1.96, 1.96]}, "guest_Voronoi_volume_A3": 10.2, "largest_move_of_the_host_A": 0.21, "guest_Bader_charge_e": -1.24}}, {"form": "in place of Mo", "r²SCAN": {"site_without_the_guest": {"neighbours": "14 Mo at a mean 2.91 Å", "Voronoi_volume_A3": 15.6}, "guest_off_that_site_A": 1.3, "guest_to_neighbours_A": {"Mo": [2.03, 2.18, 2.18, 2.19, 2.19]}, "guest_Voronoi_volume_A3": 13.4, "largest_move_of_the_host_A": 0.18, "guest_Bader_charge_e": -1.2, "above_the_lowest_eV": 0.33}}], "at_the_boundary": [{"form": "interstitial, 1.0 Å from the plane", "such_places_per_nm2": 6.91, "r²SCAN": {"nearest_site_of_the_clean_cell_A": 1.84, "guest_to_neighbours_A": {"Mo": [2.01, 2.11, 2.12, 2.13, 2.14]}, "guest_Voronoi_volume_A3": 11.0, "largest_move_of_the_host_A": 0.31, "guest_Bader_charge_e": -1.24, "segregation_energy_eV": -2.3}}, {"form": "interstitial, on the plane", "such_places_per_nm2": 6.91, "r²SCAN": {"nearest_site_of_the_clean_cell_A": 1.83, "guest_to_neighbours_A": {"Mo": [2.01, 2.09, 2.12, 2.15, 2.22]}, "guest_Voronoi_volume_A3": 11.2, "largest_move_of_the_host_A": 0.31, "guest_Bader_charge_e": -1.23, "segregation_energy_eV": -2.29}}, {"form": "interstitial, 1.1 Å from the plane", "such_places_per_nm2": 6.91, "r²SCAN": {"nearest_site_of_the_clean_cell_A": 1.62, "guest_to_neighbours_A": {"Mo": [2.04, 2.08, 2.1, 2.1, 2.29]}, "guest_Voronoi_volume_A3": 11.8, "largest_move_of_the_host_A": 0.65, "guest_Bader_charge_e": -1.23, "segregation_energy_eV": -2.18}}, {"form": "interstitial, 0.7 Å from the plane", "such_places_per_nm2": 6.91, "r²SCAN": {"nearest_site_of_the_clean_cell_A": 1.61, "guest_to_neighbours_A": {"Mo": [2.04, 2.05, 2.09, 2.13, 2.2]}, "guest_Voronoi_volume_A3": 11.2, "largest_move_of_the_host_A": 0.45, "guest_Bader_charge_e": -1.24, "segregation_energy_eV": -2.13}}, {"form": "interstitial, 1.7 Å from the plane", "such_places_per_nm2": 6.91, "r²SCAN": {"nearest_site_of_the_clean_cell_A": 1.43, "guest_to_neighbours_A": {"Mo": [2.05, 2.09, 2.11, 2.14, 2.15]}, "guest_Voronoi_volume_A3": 10.8, "largest_move_of_the_host_A": 0.65, "guest_Bader_charge_e": -1.26, "segregation_energy_eV": -2.12}}, {"form": "interstitial, on the plane", "such_places_per_nm2": 6.91, "r²SCAN": {"nearest_site_of_the_clean_cell_A": 1.69, "guest_to_neighbours_A": {"Mo": [2.03, 2.07, 2.1, 2.24, 2.39]}, "guest_Voronoi_volume_A3": 11.6, "largest_move_of_the_host_A": 0.39, "guest_Bader_charge_e": -1.22, "segregation_energy_eV": -2.06}}, {"form": "interstitial, 2.2 Å from the plane", "such_places_per_nm2": 6.91, "r²SCAN": {"nearest_site_of_the_clean_cell_A": 1.37, "guest_to_neighbours_A": {"Mo": [2.04, 2.08, 2.1, 2.12, 2.24]}, "guest_Voronoi_volume_A3": 11.8, "largest_move_of_the_host_A": 0.99, "guest_Bader_charge_e": -1.24, "segregation_energy_eV": -2.06}}, {"form": "interstitial, 2.1 Å from the plane", "such_places_per_nm2": 6.91, "r²SCAN": {"nearest_site_of_the_clean_cell_A": 1.57, "guest_to_neighbours_A": {"Mo": [2.03, 2.09, 2.1, 2.15, 2.16]}, "guest_Voronoi_volume_A3": 10.9, "largest_move_of_the_host_A": 0.61, "guest_Bader_charge_e": -1.25, "segregation_energy_eV": -2.05}}, {"form": "interstitial, 0.5 Å from the plane", "such_places_per_nm2": 6.91, "r²SCAN": {"nearest_site_of_the_clean_cell_A": 1.83, "guest_to_neighbours_A": {"Mo": [2.12, 2.14, 2.16, 2.23, 2.25, 2.27]}, "guest_Voronoi_volume_A3": 10.6, "largest_move_of_the_host_A": 0.31, "guest_Bader_charge_e": -1.25, "segregation_energy_eV": -2.01}}, {"form": "interstitial, 2.7 Å from the plane", "such_places_per_nm2": 6.91, "r²SCAN": {"nearest_site_of_the_clean_cell_A": 1.16, "guest_to_neighbours_A": {"Mo": [2.09, 2.11, 2.14, 2.15, 2.26, 2.26]}, "guest_Voronoi_volume_A3": 10.7, "largest_move_of_the_host_A": 0.99, "guest_Bader_charge_e": -1.27, "segregation_energy_eV": -1.96}}, {"form": "interstitial, 0.4 Å from the plane", "such_places_per_nm2": 6.91, "r²SCAN": {"nearest_site_of_the_clean_cell_A": 1.52, "guest_to_neighbours_A": {"Mo": [1.99, 2.04, 2.12, 2.14, 2.15]}, "guest_Voronoi_volume_A3": 10.7, "largest_move_of_the_host_A": 0.5, "guest_Bader_charge_e": -1.27, "segregation_energy_eV": -1.72}}, {"form": "interstitial, 3.2 Å from the plane", "such_places_per_nm2": 6.91, "r²SCAN": {"nearest_site_of_the_clean_cell_A": 1.39, "guest_to_neighbours_A": {"Mo": [2.06, 2.07, 2.11, 2.17, 2.2]}, "guest_Voronoi_volume_A3": 10.9, "largest_move_of_the_host_A": 0.97, "guest_Bader_charge_e": -1.25, "segregation_energy_eV": -1.62}}, {"form": "off its site, 0.8 Å from the plane, with one Mo site (the tightest) left empty 1.6 Å away", "such_places_per_nm2": 6.91, "r²SCAN": {"site_without_the_guest": {"neighbours": "8 Mo at a mean 2.71 Å", "Voronoi_volume_A3": 15.4}, "guest_off_that_site_A": 1.63, "guest_to_neighbours_A": {"Mo": [2.02, 2.03, 2.04, 2.06]}, "guest_Voronoi_volume_A3": 13.1, "largest_move_of_the_host_A": 0.33, "guest_Bader_charge_e": -1.22, "segregation_energy_eV": -1.41}}, {"form": "interstitial, 3.2 Å from the plane", "such_places_per_nm2": 6.91, "r²SCAN": {"nearest_site_of_the_clean_cell_A": 1.34, "guest_to_neighbours_A": {"Mo": [2.05, 2.09, 2.1, 2.12, 2.21]}, "guest_Voronoi_volume_A3": 11.8, "largest_move_of_the_host_A": 1.1, "guest_Bader_charge_e": -1.24, "segregation_energy_eV": -1.38}}, {"form": "interstitial, 0.7 Å from the plane", "such_places_per_nm2": 6.91, "r²SCAN": {"nearest_site_of_the_clean_cell_A": 1.57, "guest_to_neighbours_A": {"Mo": [1.96, 2.04, 2.08, 2.17, 2.18]}, "guest_Voronoi_volume_A3": 11.1, "largest_move_of_the_host_A": 0.45, "guest_Bader_charge_e": -1.26, "segregation_energy_eV": -1.31}}, {"form": "interstitial, 0.5 Å from the plane", "such_places_per_nm2": 6.91, "r²SCAN": {"nearest_site_of_the_clean_cell_A": 1.5, "guest_to_neighbours_A": {"Mo": [1.95, 1.95, 2.13, 2.16, 2.18]}, "guest_Voronoi_volume_A3": 10.9, "largest_move_of_the_host_A": 0.49, "guest_Bader_charge_e": -1.25, "segregation_energy_eV": -1.29}}], "lowest_form": {"segregation_energy_eV": {"r²SCAN": -2.3, "PBEsol": -2.23, "RPBE": -2.09}, "agreement": "The methods agree on the sign. In r²SCAN, PBEsol and RPBE the boundary binds the guest. They span 0.21 eV, or 9% of the largest."}, "cohesion": {"method": "The cell is parted at the weakest cut that was found for the clean boundary (others may be as weak) by 13 Å of vacuum, with a dipole correction, and relaxed. The change in the work of separation is the guest's energy on the faces less that in its lowest form at the boundary (Rice and Wang's measure), so a positive one strengthens it and a negative one embrittles it. This is ideal brittle parting, with no plasticity, and it matters only as far as the guest gathers there. r²SCAN relaxed 9 of the potential's forms on the faces.", "lab_check": "This sort passed its lab check, of the sign of a guest's effect on cohesion in metals. Most of those measurements are loose, and the size of the change is unchecked.", "with_the_guest_in_its_lowest_form_on_or_just_under_either_face": {"form": "0.6 Å beyond the outermost plane of a face, with one Mo site left empty 2.8 Å away", "r²SCAN": {"site_without_the_guest": {"neighbours": "7 Mo at a mean 2.79 Å"}, "guest_off_that_site_A": 2.75, "guest_to_neighbours_A": {"Mo": [2.0, 2.01, 2.13]}, "largest_move_of_the_host_A": 0.07, "guest_Bader_charge_e": -1.16, "change_in_work_function_eV": -0.06, "segregation_energy_eV": -4.63}, "change_in_work_of_separation_eV_per_guest": {"r²SCAN": -2.32, "PBEsol": -2.23, "RPBE": -2.44}, "at_this_coverage": {"r²SCAN": {"J_m2": -0.43, "percent_of_the_clean_work": -9.4}}, "agreement": "The methods agree on the sign. In r²SCAN, PBEsol and RPBE it lowers the work of separation of the boundary. They span 0.21 eV, or 9% of the largest."}, "with_the_guest_left_where_that_cut_finds_it": {"form": "added, 0.6 Å beyond the outermost plane of a face", "r²SCAN": {"guest_to_neighbours_A": {"Mo": [2.03, 2.03, 2.07]}, "largest_move_of_the_host_A": 0.47, "guest_Bader_charge_e": -1.15, "change_in_work_function_eV": -0.04, "segregation_energy_eV": -4.31}, "change_in_work_of_separation_eV_per_guest": {"r²SCAN": -2.01, "PBEsol": -1.94, "RPBE": -2.13}, "at_this_coverage": {"r²SCAN": {"J_m2": -0.37, "percent_of_the_clean_work": -8.2}}, "agreement": "The methods agree on the sign. In r²SCAN, PBEsol and RPBE it lowers the work of this parting, which isn't the easiest. They span 0.19 eV, or 9% of the largest."}}, "structure": {"about": "The lowest form at the boundary, relaxed in r²SCAN, in Å, from the guest outwards. The boundary is normal to z.", "cell": [[9.452, 0.0, 0.0], [4.726, 9.186, 0.0], [0.0, 0.0, 26.369]], "atoms": "O 0.00 0.00 0.00; Mo -1.58 0.89 -0.87; Mo -0.95 -1.81 0.56; Mo -0.38 0.72 1.96; Mo 1.73 0.86 -0.90; Mo 0.35 -1.36 -1.62; Mo 2.21 -1.82 0.55; Mo 0.08 3.09 -0.58; Mo 0.94 -1.51 2.67; Mo 2.81 0.72 1.83; Mo 0.22 1.39 -3.13; Mo -2.83 -1.32 -1.60; Mo 1.26 2.88 1.56; Mo -2.26 -1.50 2.63; Mo -1.89 2.89 1.59; Mo -1.32 -0.76 -3.66; Mo 0.56 -3.94 0.47; Mo -3.51 0.73 1.81; Mo 3.48 -1.32 -1.56; Mo 1.84 -0.76 -3.68; Mo -1.27 -3.50 -2.01; Mo -3.08 3.01 -0.56; Mo 1.07 1.19 4.13; Mo 3.22 3.01 -0.56; Mo 1.88 -3.50 -2.03; Mo -4.12 -1.72 0.51; Mo -2.95 1.38 -3.15; Mo -1.37 3.57 -2.61; Mo -2.61 -3.92 0.39; Mo 1.79 3.57 -2.61; Mo -0.63 -3.67 3.00; Mo -2.08 1.19 4.14; Mo 3.37 1.38 -3.14; Mo -0.56 -0.95 4.70; Mo 4.81 0.84 -0.84; Mo -0.49 3.40 3.65; Mo 0.25 -2.94 -4.22; Mo 2.53 -3.67 3.02; Mo 2.59 -0.95 4.71; Mo 4.40 2.88 1.58; Mo 2.66 3.39 3.64; Mo -1.34 1.95 -5.28; Mo -4.48 -0.76 -3.67; Mo 0.25 -0.21 -5.83; Mo -2.90 -2.93 -4.22; Mo 1.81 1.95 -5.28; Mo -4.42 -3.49 -2.02; Mo 4.22 1.19 4.12; Mo -3.78 -3.66 3.00; Mo -3.72 -0.95 4.70; Mo 1.01 -3.14 5.23; Mo -5.39 -1.50 2.64; Mo 0.24 4.11 -4.75; Mo -2.14 -3.13 5.22; Mo -2.91 -0.21 -5.84; Mo -0.54 1.73 6.30; Mo 4.93 3.58 -2.61; Mo 3.40 -0.21 -5.84; Mo -1.33 -2.37 -6.36; Mo 1.03 -0.42 6.85; Mo -5.75 -3.91 0.44; Mo 1.04 3.90 5.76; Mo 1.82 -2.38 -6.36; Mo 2.62 1.73 6.30; Mo 3.39 4.11 -4.76; Mo -2.12 -0.43 6.85; Mo -2.12 3.89 5.76; Mo -3.69 1.73 6.30; Mo 4.95 1.95 -5.28; Mo 5.81 3.39 3.64; Mo -0.55 -2.59 7.37; Mo 0.24 2.50 -7.45; Mo -6.05 -2.93 -4.21; Mo 4.18 -0.43 6.85; Mo -5.29 -3.14 5.23; Mo -1.31 0.36 -7.97; Mo 4.19 3.90 5.76; Mo -4.48 -2.38 -6.36; Mo 1.84 0.36 -7.97; Mo 2.60 -2.59 7.37; Mo 0.23 -4.53 -6.92; Mo -2.91 2.50 -7.45; Mo 3.39 2.50 -7.45; Mo -3.70 -2.59 7.37; Mo 0.27 -1.84 -8.50; Mo -2.92 -4.53 -6.92; Mo 1.03 2.26 8.45; Mo -2.12 2.26 8.45; Mo -0.55 0.11 9.00; Mo 6.54 4.11 -4.76; Mo -0.54 4.43 7.92; Mo -4.46 0.36 -7.97; Mo -2.88 -1.84 -8.50; Mo 3.42 -1.84 -8.51; Mo 2.60 0.10 9.01; Mo 2.61 4.44 7.92; Mo 4.18 2.26 8.45; Mo -3.70 0.10 9.00; Mo 1.02 -2.06 9.54; Mo -2.13 -2.06 9.54; Mo -1.40 -3.96 -9.11; Mo 1.76 -3.96 -9.11; Mo -1.41 3.03 -9.56; Mo 1.74 3.03 -9.56; Mo 0.34 0.89 -10.20; Mo -6.07 -4.53 -6.92; Mo -2.81 0.89 -10.20; Mo -1.19 -1.25 -10.54; Mo 5.76 4.43 7.92; Mo 1.96 -1.25 -10.54; Mo 3.49 0.89 -10.20; Mo -0.52 -4.21 10.06; Mo -4.55 -3.96 -9.11; Mo -0.52 2.78 10.59; Mo -5.28 -2.06 9.54; Mo 4.89 3.03 -9.57; Mo 2.63 2.78 10.58; Mo 0.96 0.65 11.20; Mo -2.19 0.65 11.20; Mo -4.34 -1.25 -10.54; Mo -3.67 -4.21 10.06; Mo -0.62 -1.55 11.65; Mo 4.12 0.65 11.19; Mo -0.07 -3.48 -11.49; Mo 2.53 -1.55 11.65; Mo -0.02 3.50 -11.62; Mo -3.77 -1.55 11.65; Mo 5.79 2.78 10.59; Mo -3.22 -3.48 -11.49; Mo 3.13 3.50 -11.62; Mo 0.77 -1.10 -12.67; Mo -6.82 -4.21 10.06; Mo -0.86 1.11 -12.79; Mo 1.13 -3.70 12.28; Mo -2.38 -1.10 -12.67; Mo -2.02 -3.70 12.28; Mo 2.29 1.11 -12.79; Mo 1.17 3.34 12.62; Mo -1.98 3.34 12.62; Mo 3.92 -1.10 -12.67; Mo -4.01 1.11 -12.79; Mo -6.37 -3.48 -11.49; Mo 6.28 3.50 -11.62; Mo 4.32 3.34 12.62; Mo -5.17 -3.70 12.28"}, "run_times": ["relaxations with the learned potential PET-MAD, which propose the guest's sites, 3 runs (128 to 144 atoms): 91 to 616 s each on 16 vCPUs (AMD EPYC, Intel Xeon).", "r²SCAN relaxation, 5 runs (128 to 129 atoms): 162 to 527 s each on 8 vCPUs (AMD EPYC).", "r²SCAN single point, with a search for lower electronic states, in the DFT code, 22 runs (128 to 145 atoms): 36 to 100 s each on one H200.", "PBEsol stresses of the perfect crystal, for its lattice, in the DFT code (1 atoms): 5 s on 16 vCPUs (AMD EPYC).", "PBEsol single point, with a search for lower electronic states, in the DFT code (129 atoms): 242 s on 16 vCPUs (AMD EPYC).", "PBEsol single point, with a search for lower electronic states, in the DFT code, 6 runs (128 to 145 atoms): 28 to 50 s each on one H200.", "RPBE stresses of the perfect crystal, for its lattice, in the DFT code (1 atoms): 4 s on 16 vCPUs (AMD EPYC).", "RPBE single point, with a search for lower electronic states, in the DFT code (129 atoms): 234 s on 16 vCPUs (AMD EPYC).", "RPBE single point, with a search for lower electronic states, in the DFT code, 6 runs (128 to 145 atoms): 28 to 54 s each on one H200.", "r²SCAN relaxation, 47 runs (144 to 145 atoms): 12 to 33 s each on one H200.", "r²SCAN relaxation, 12 runs (144 to 145 atoms): 370 to 735 s each on 16 vCPUs (AMD EPYC).", "r²SCAN single point, with a search for lower electronic states, in the DFT code (145 atoms): 66 s on one H100.", "r²SCAN relaxation (143 atoms): 19 s on one H100."]}